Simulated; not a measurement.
{"series": "The cleavage of fcc Ir, with H between sites, 1 in 1 cell", "what_changes": "the plane", "about": "These values are gathered from the members' own records, and the series may have further members that aren't given here. A pair of members is compared in the methods that have both. The methods disagree on it if two put it in opposite orders, each by more than any stated margin, and it's otherwise too close to tell if one is within that margin. Signs are counted likewise. A percentage is null where the mean size is within the margin. Agreement between methods doesn't show that they're right.", "quantities": [{"quantity": "the change in the relaxed work of separation, in eV for each guest", "methods_and_checks": ["The work of separation is the energy to part the crystal at a cut, per unit area, and so is the sum of the two new faces' energies. The rigid one moves the two sides apart with no atom relaxed, and the traction is its slope with the opening. The relaxed work's change for each guest is the guest's energy on the new face less that in the crystal, which is the segregation energy in Rice and Wang's theory of embrittlement. A negative one weakens the crystal. The number of guests is fixed, as in a fast fracture, and every cell is neutral. r²SCAN relaxed a member in VASP 6.6.1 (a patched build), and any other functional is a single point on its structures, strained to its own lattice but for HSE06 and r²SCAN+rVV10. On the cases calculated so far, the main method passed its check against published measurements, most of them taken from abstracts or at second hand: against hydrogen's measured heats of adsorption on metals, less those of solution, the sign was right in 16 of 16. The size was off by 27% (0.19 eV) at the median of 16, and typically 1.3 times the measured one, and the order was right in 96% of the pairs whose measurements differ by over 30%."], "members": [{"member": "(1 1 1)", "r2SCAN": -1.51, "PBEsol": -1.37, "RPBE": -1.37, "r2SCAN+rVV10": -1.53}, {"member": "(1 0 0)", "r2SCAN": -1.89, "PBEsol": -1.86, "RPBE": -1.73, "r2SCAN+rVV10": -1.93}], "agreement": {"margin": 0.03, "all methods": {"on_each_member's_sign": {"agree": 2, "disagree": 0}, "on_each_pair's_order": {"agree": 1, "disagree": 0}}, "PBEsol against r2SCAN": {"on_each_member's_sign": {"agree": 2, "disagree": 0}, "on_each_pair's_order": {"agree": 1, "disagree": 0}, "mean_difference": 0.085, "mean_absolute_difference_as_percent_of_the_mean_size": 5.0, "mean_absolute_difference_in_changes_between_members_as_percent_of_their_mean_size": 28.9}, "RPBE against r2SCAN": {"on_each_member's_sign": {"agree": 2, "disagree": 0}, "on_each_pair's_order": {"agree": 1, "disagree": 0}, "mean_difference": 0.15, "mean_absolute_difference_as_percent_of_the_mean_size": 8.8, "mean_absolute_difference_in_changes_between_members_as_percent_of_their_mean_size": 5.3}, "r2SCAN+rVV10 against r2SCAN": {"on_each_member's_sign": {"agree": 2, "disagree": 0}, "on_each_pair's_order": {"agree": 1, "disagree": 0}, "mean_difference": -0.03, "mean_absolute_difference_as_percent_of_the_mean_size": 1.8, "mean_absolute_difference_in_changes_between_members_as_percent_of_their_mean_size": 5.3}}}, {"quantity": "the change in the peak of the rigid traction, in per cent", "methods_and_checks": ["The work of separation is the energy to part the crystal at a cut, per unit area, and so is the sum of the two new faces' energies. The rigid one moves the two sides apart with no atom relaxed, and the traction is its slope with the opening. The relaxed work's change for each guest is the guest's energy on the new face less that in the crystal, which is the segregation energy in Rice and Wang's theory of embrittlement. A negative one weakens the crystal. The number of guests is fixed, as in a fast fracture, and every cell is neutral. r²SCAN relaxed a member in VASP 6.6.1 (a patched build), and any other functional is a single point on its structures, strained to its own lattice but for HSE06 and r²SCAN+rVV10. On the cases calculated so far, the main method passed its check against published measurements, most of them taken from abstracts or at second hand: against hydrogen's measured heats of adsorption on metals, less those of solution, the sign was right in 16 of 16. The size was off by 27% (0.19 eV) at the median of 16, and typically 1.3 times the measured one, and the order was right in 96% of the pairs whose measurements differ by over 30%."], "members": [{"member": "(1 1 1)", "r2SCAN": -56.7, "PBEsol": -52.0, "RPBE": -54.3, "r2SCAN+rVV10": -54.0}, {"member": "(1 0 0)", "r2SCAN": -55.4, "PBEsol": -52.4, "RPBE": -55.2, "r2SCAN+rVV10": -53.3}], "agreement": {"margin": 1.0, "all methods": {"on_each_member's_sign": {"agree": 2, "disagree": 0}, "on_each_pair's_order": {"agree": 0, "disagree": 0, "too_close_to_tell": 1}}, "PBEsol against r2SCAN": {"on_each_member's_sign": {"agree": 2, "disagree": 0}, "on_each_pair's_order": {"agree": 0, "disagree": 0, "too_close_to_tell": 1}, "mean_difference": 3.85, "mean_absolute_difference_as_percent_of_the_mean_size": 6.9, "mean_absolute_difference_in_changes_between_members_as_percent_of_their_mean_size": 130.8}, "RPBE against r2SCAN": {"on_each_member's_sign": {"agree": 2, "disagree": 0}, "on_each_pair's_order": {"agree": 0, "disagree": 0, "too_close_to_tell": 1}, "mean_difference": 1.3, "mean_absolute_difference_as_percent_of_the_mean_size": 2.3, "mean_absolute_difference_in_changes_between_members_as_percent_of_their_mean_size": 169.2}, "r2SCAN+rVV10 against r2SCAN": {"on_each_member's_sign": {"agree": 2, "disagree": 0}, "on_each_pair's_order": {"agree": 0, "disagree": 0, "too_close_to_tell": 1}, "mean_difference": 2.4, "mean_absolute_difference_as_percent_of_the_mean_size": 4.3, "mean_absolute_difference_in_changes_between_members_as_percent_of_their_mean_size": 46.2}}}]}